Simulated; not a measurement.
{"formula": "RaFe2S3", "space_group": "Amm2", "property": "orbital make-up of the electronic states", "method": {"name": "r²SCAN, with Löwdin's projections of the states", "program": "our DFT code", "known_error": "In our tests on 61 crystals, our DFT code and VASP agreed within 0.05 eV on a centre and 1 point on a share nine times in ten, but another choice of orbitals often changes a share by 10 to 60% of itself, and typically moves a centre by 0.1 eV, or by 0.3 for an early metal's d and 0.7 for a metal's p."}, "notes": ["Our DFT code projects the states on free atoms' orbitals, made orthogonal by Löwdin's method, and our own script averages over energy, so counts and shares are approximate.", "A shell's centre is the mean energy of the middle 80% of its filled states, over all its element's atoms, and its marks are the means around their 10% and 90% points. Its count includes its share of the bonds, so a formally empty shell has one too.", "Energies are from the valence-band top, and states are counted down to −12 eV, or −17 for S 3p. A shell may have gaps between its marks, so its centre is a mean and needn't be a level. Weight in a distant band can pull a mark far out, and the centre too.", "The shares of the highest filled and the lowest empty state are means over any states that are degenerate with them. Those within 0.3 eV can differ, since a flatter band nearby can outweigh that state.", "The rest of the states lies in shells that aren't named, such as most elements' outer s, or in no orbital, as between the atoms. Most metals' empty p shells aren't projected on, so their neighbours' counts and shares take in part of that weight.", "The empty d shell of Ra is projected on for the shares, and not for the counts.", "The d shell of Ra is wide enough to take in part of the neighbours' states, so its weight in the filled states can be too high.", "The values leave out spin–orbit coupling.", "The remaining notes are on the crystal's structure and ground state.", "Nearly all the compounds of Ra from which the hull is built are copies of like elements' compounds, so a missing competing phase is likelier than usual.", "r²SCAN can choose the wrong magnetic order, or give one to a crystal that really has none."], "caution": "The crystal's structure or ground state is in some doubt; see the notes after the results.", "values": {"filled_shells": {"Fe 3d": {"electrons_per_atom": 6.5, "centre_eV": -2.93, "lower_mark_eV": -5.0, "upper_mark_eV": -0.4}, "S 3p": {"electrons_per_atom": 5.0, "centre_eV": -3.18, "lower_mark_eV": -5.4, "upper_mark_eV": -0.9}}, "shares_within_0.3_eV_of_the_valence_band_top_percent": {"Fe 3d": 68, "S 3p": 25, "Ra 6d": 2, "the rest": 5}, "shares_within_0.3_eV_of_the_conduction_band_bottom_percent": {"Fe 3d": 75, "S 3p": 15, "Ra 6d": 4, "the rest": 6}, "shares_of_the_highest_filled_state_percent": {"Fe 3d": 78, "S 3p": 18, "Ra 6d": 1, "the rest": 4}, "shares_of_the_lowest_empty_state_percent": {"Fe 3d": 80, "S 3p": 11, "Ra 6d": 4, "the rest": 5}}, "structure": {"cell": {"a": 5.309, "b": 8.936, "c": 11.779}, "sites": [["Ra", "2a", 0, 0, 0], ["Ra", "2b", 0.5, 0, 0.3772], ["Fe", "8f", 0.2393, 0.1449, 0.6871], ["S", "2a", 0, 0, 0.5567], ["S", "2b", 0.5, 0, 0.7998], ["S", "4d", 0, 0.2142, 0.3058], ["S", "4e", 0.5, 0.2145, 0.0758]], "relaxed_in": "r²SCAN", "starting_structure": "a guess, made by putting other elements into another crystal's structure, with its cell estimated from like compounds, by learned potentials and a fit to DFT's volumes"}, "ground_state": {"method": "r²SCAN", "program": "our DFT code", "energy_above_hull_meV_per_atom": 0, "magnetic_order": "antiferromagnetic"}, "notes_on_the_results": {"notes": ["The remaining notes are on the crystal's structure and ground state.", "The crystal's relaxation began in space group Cmcm with 12 atoms in the primitive cell, and didn't keep that symmetry.", "Without a U, the gap in r²SCAN of a compound with moments on an open d shell can be several times too narrow."]}, "run_times": {"this_property": ["Our DFT code, r²SCAN single point with density of states, 2 runs (24 atoms, 36 k-points, 392-point k-mesh for the density of states, spin-polarised): 11 min each on 16 vCPUs (Intel Xeon).", "Of these, the runs added for the analysis of the shells (methods run: r²SCAN) used 3.0 vCPU-hours.", "Of these, the runs added for the analysis of the band edges (methods run: r²SCAN) used 2.9 vCPU-hours.", "A calculation may also rest on runs that weren't added for it."]}}